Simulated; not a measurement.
{"series": "added HX (6.9 per nm²), on a rearranged form of amorphous Si₃N₄ with NH₂ and NH", "what_changes": "the halogen X", "about": "These values are gathered from the members' own records, and the series may have further members that aren't given here. A pair of members is compared in the methods that have both. The methods disagree on it if two put it in opposite orders, each by more than any stated margin, and it's otherwise too close to tell if one is within that margin. Signs are counted likewise. A percentage is null where the mean size is within the margin. Agreement between methods doesn't show that they're right.", "quantities": [{"quantity": "the mean energy of HX(g) → HX(surface, split or whole), in eV", "methods_and_checks": ["r²SCAN+rVV10, on the lowest structures that a search on learned potentials and DFT's relaxations found. A mean or a change counts from the starting surface. RPBE, rev-vdW-DF2 and HSE06 are single points on the r²SCAN+rVV10 structures and lattice, and of those only rev-vdW-DF2 has dispersion. The cell keeps the untreated lattice, so a modified layer can be strained. Energies have no zero-point, thermal or spin–orbit terms, and none is a barrier. These values haven't been checked against measurements. The starting surface is a rearranged form, which a search with nothing added found below the surface as it was first made."], "members": [{"member": "F", "note": "Back bonds broken in the cell: 8 (6 of them to the starting surface's bridging OH, NHₓ or F). Added atoms that lie beneath a neighbour, other than H on N, O or a halogen: 1. Atoms other than H, N, O, S and halogens that lie over 1.2 Å from the starting places that they best match: 1 Si (up to 2.6 Å). Still whole: 0 of the 8 HF. New bonds among the surface's own atoms: 2 Si–N. New bonds to the starting surface's terminal groups aren't counted, though those can take part. Formed, and still on the surface: 2 NH₃ and 1 NH₄⁺.", "r²SCAN+rVV10": -1.68, "RPBE": -1.15, "rev-vdW-DF2": -1.5, "HSE06": -1.43}, {"member": "Cl", "note": "Back bonds broken in the cell: 6 (3 of them to the starting surface's bridging OH, NHₓ or F). Added atoms that lie beneath a neighbour, other than H on N, O or a halogen: 0. Atoms other than H, N, O, S and halogens that lie over 1.2 Å from the starting places that they best match: 2 Si (up to 2.6 Å). Still whole: 0 of the 8 HCl. New bonds among the surface's own atoms: 2 Si–N. New bonds to the starting surface's terminal groups aren't counted, though those can take part. Formed, and still on the surface: 2 NH₃ (2 bonded to an atom of the surface) and 1 NH₄⁺.", "r²SCAN+rVV10": -1.23, "RPBE": -0.66, "rev-vdW-DF2": -1.12, "HSE06": -0.98}], "agreement": {"margin": 0.03, "all methods": {"on_each_member's_sign": {"agree": 2, "disagree": 0}, "on_each_pair's_order": {"agree": 1, "disagree": 0}}, "RPBE against r²SCAN+rVV10": {"on_each_member's_sign": {"agree": 2, "disagree": 0}, "on_each_pair's_order": {"agree": 1, "disagree": 0}, "mean_difference": 0.55, "mean_absolute_difference_as_percent_of_the_mean_size": 37.8, "mean_absolute_difference_in_changes_between_members_as_percent_of_their_mean_size": 8.9}, "rev-vdW-DF2 against r²SCAN+rVV10": {"on_each_member's_sign": {"agree": 2, "disagree": 0}, "on_each_pair's_order": {"agree": 1, "disagree": 0}, "mean_difference": 0.145, "mean_absolute_difference_as_percent_of_the_mean_size": 10.0, "mean_absolute_difference_in_changes_between_members_as_percent_of_their_mean_size": 15.6}, "HSE06 against r²SCAN+rVV10": {"on_each_member's_sign": {"agree": 2, "disagree": 0}, "on_each_pair's_order": {"agree": 1, "disagree": 0}, "mean_difference": 0.25, "mean_absolute_difference_as_percent_of_the_mean_size": 17.2, "mean_absolute_difference_in_changes_between_members_as_percent_of_their_mean_size": 0.0}}}, {"quantity": "the rise of the vacuum level over the slab's inside, in eV", "methods_and_checks": ["r²SCAN+rVV10, on the lowest structures that a search on learned potentials and DFT's relaxations found. A mean or a change counts from the starting surface. RPBE, rev-vdW-DF2 and HSE06 are single points on the r²SCAN+rVV10 structures and lattice, and of those only rev-vdW-DF2 has dispersion. The cell keeps the untreated lattice, so a modified layer can be strained. Energies have no zero-point, thermal or spin–orbit terms, and none is a barrier. These values haven't been checked against measurements. The starting surface is a rearranged form, which a search with nothing added found below the surface as it was first made. A rebuilt layer's shift of levels depends on the structure that its search ended in, which all the methods share. In 76 such layers a second search moved it by a mean 22% (0.24 eV) in r²SCAN+rVV10, and by up to 2 eV, with a change of sign. It moved 78 plain overlayers' shifts by a mean 4%, and seven of those by 0.05 to 0.5 eV."], "members": [{"member": "F", "r²SCAN+rVV10": 0.67, "RPBE": 0.65, "rev-vdW-DF2": 0.64, "HSE06": 0.72}, {"member": "Cl", "r²SCAN+rVV10": 1.83, "RPBE": 1.81, "rev-vdW-DF2": 1.75, "HSE06": 1.87}], "agreement": {"margin": 0.03, "all methods": {"on_each_member's_sign": {"agree": 2, "disagree": 0}, "on_each_pair's_order": {"agree": 1, "disagree": 0}}, "RPBE against r²SCAN+rVV10": {"on_each_member's_sign": {"agree": 2, "disagree": 0}, "on_each_pair's_order": {"agree": 1, "disagree": 0}, "mean_difference": -0.02, "mean_absolute_difference_as_percent_of_the_mean_size": 1.6, "mean_absolute_difference_in_changes_between_members_as_percent_of_their_mean_size": 0.0}, "rev-vdW-DF2 against r²SCAN+rVV10": {"on_each_member's_sign": {"agree": 2, "disagree": 0}, "on_each_pair's_order": {"agree": 1, "disagree": 0}, "mean_difference": -0.055, "mean_absolute_difference_as_percent_of_the_mean_size": 4.4, "mean_absolute_difference_in_changes_between_members_as_percent_of_their_mean_size": 4.3}, "HSE06 against r²SCAN+rVV10": {"on_each_member's_sign": {"agree": 2, "disagree": 0}, "on_each_pair's_order": {"agree": 1, "disagree": 0}, "mean_difference": 0.045, "mean_absolute_difference_as_percent_of_the_mean_size": 3.6, "mean_absolute_difference_in_changes_between_members_as_percent_of_their_mean_size": 0.9}}}, {"quantity": "the energy to take off SiX₄(g), in eV", "methods_and_checks": ["r²SCAN+rVV10. Each value is one local removal from the lowest structure that a search found, with ligands from within 5 Å. What stays behind was only relaxed, so a value is an upper bound, and can jump by several eV between members with the atom that was within reach and how well its hole heals. All the methods share those structures, so their agreement doesn't make such a jump a trend in etching. None has been checked against a measurement. RPBE, rev-vdW-DF2 and HSE06 are single points on the r²SCAN+rVV10 structures and lattice, and of those only rev-vdW-DF2 has dispersion. The cell keeps the untreated lattice, so a modified layer can be strained. Energies have no zero-point, thermal or spin–orbit terms, and none is a barrier."], "members": [{"member": "F", "note": "Bonds cut: 2 Si–N and 1 Si–F. It had 3 of its 4 ligands, and took 1 from other atoms. With the rest in its lowest known form it would be 2.02 eV in r²SCAN+rVV10.", "r²SCAN+rVV10": 4.28, "RPBE": 2.31, "rev-vdW-DF2": 3.85, "HSE06": 3.5}, {"member": "Cl", "note": "Bonds cut: 2 Si–N. It had 2 of its 4 ligands, and took 2 from other atoms.", "r²SCAN+rVV10": 2.72, "RPBE": 0.99, "rev-vdW-DF2": 2.49, "HSE06": 1.91}], "agreement": {"margin": 0.03, "all methods": {"on_each_member's_sign": {"agree": 2, "disagree": 0}, "on_each_pair's_order": {"agree": 1, "disagree": 0}}, "RPBE against r²SCAN+rVV10": {"on_each_member's_sign": {"agree": 2, "disagree": 0}, "on_each_pair's_order": {"agree": 1, "disagree": 0}, "mean_difference": -1.85, "mean_absolute_difference_as_percent_of_the_mean_size": 52.9, "mean_absolute_difference_in_changes_between_members_as_percent_of_their_mean_size": 15.4}, "rev-vdW-DF2 against r²SCAN+rVV10": {"on_each_member's_sign": {"agree": 2, "disagree": 0}, "on_each_pair's_order": {"agree": 1, "disagree": 0}, "mean_difference": -0.33, "mean_absolute_difference_as_percent_of_the_mean_size": 9.4, "mean_absolute_difference_in_changes_between_members_as_percent_of_their_mean_size": 12.8}, "HSE06 against r²SCAN+rVV10": {"on_each_member's_sign": {"agree": 2, "disagree": 0}, "on_each_pair's_order": {"agree": 1, "disagree": 0}, "mean_difference": -0.795, "mean_absolute_difference_as_percent_of_the_mean_size": 22.7, "mean_absolute_difference_in_changes_between_members_as_percent_of_their_mean_size": 1.9}}}, {"quantity": "the energy to take off NH₃(g), in eV", "methods_and_checks": ["r²SCAN+rVV10. Each value is one local removal from the lowest structure that a search found, with ligands from within 5 Å. What stays behind was only relaxed, so a value is an upper bound, and can jump by several eV between members with the atom that was within reach and how well its hole heals. All the methods share those structures, so their agreement doesn't make such a jump a trend in etching. None has been checked against a measurement. RPBE, rev-vdW-DF2 and HSE06 are single points on the r²SCAN+rVV10 structures and lattice, and of those only rev-vdW-DF2 has dispersion. The cell keeps the untreated lattice, so a modified layer can be strained. Energies have no zero-point, thermal or spin–orbit terms, and none is a barrier."], "members": [{"member": "F", "note": "Bonds cut: none. It had 3 of its 3 ligands already.", "r²SCAN+rVV10": 0.61, "RPBE": 0.15, "rev-vdW-DF2": 0.58, "HSE06": 0.34}, {"member": "Cl", "note": "Bonds cut: 1 Si–N. It had 3 of its 3 ligands already.", "r²SCAN+rVV10": 1.14, "RPBE": 0.64, "rev-vdW-DF2": 1.09, "HSE06": 0.94}], "agreement": {"margin": 0.03, "all methods": {"on_each_member's_sign": {"agree": 2, "disagree": 0}, "on_each_pair's_order": {"agree": 1, "disagree": 0}}, "RPBE against r²SCAN+rVV10": {"on_each_member's_sign": {"agree": 2, "disagree": 0}, "on_each_pair's_order": {"agree": 1, "disagree": 0}, "mean_difference": -0.48, "mean_absolute_difference_as_percent_of_the_mean_size": 54.9, "mean_absolute_difference_in_changes_between_members_as_percent_of_their_mean_size": 7.5}, "rev-vdW-DF2 against r²SCAN+rVV10": {"on_each_member's_sign": {"agree": 2, "disagree": 0}, "on_each_pair's_order": {"agree": 1, "disagree": 0}, "mean_difference": -0.04, "mean_absolute_difference_as_percent_of_the_mean_size": 4.6, "mean_absolute_difference_in_changes_between_members_as_percent_of_their_mean_size": 3.8}, "HSE06 against r²SCAN+rVV10": {"on_each_member's_sign": {"agree": 2, "disagree": 0}, "on_each_pair's_order": {"agree": 1, "disagree": 0}, "mean_difference": -0.235, "mean_absolute_difference_as_percent_of_the_mean_size": 26.9, "mean_absolute_difference_in_changes_between_members_as_percent_of_their_mean_size": 13.2}}}]}